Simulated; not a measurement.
{"property": "local vibrational modes of a defect", "host": "wurtzite ZnO", "formula": "ZnO", "defect": "an interstitial N", "symbol": "N_i", "charge": "0", "space_group_of_the_host": "P6_3mc", "series": ["Local modes of an interstitial atom in wurtzite ZnO", "Local modes of N_i in wurtzite ZnO, by charge", "Local modes of N_i(0) across hosts"], "method": "Every value is calculated by DFT, and not measured, in the plane-wave PAW program VASP 6.6.1, and is in the meta-GGA r²SCAN unless it's under another method's name. The cell has 72 sites, on the lattice of r²SCAN in our DFT code, with one mean-value k-point, a cutoff of 500 eV and the PAW files N_GW_new, O_GW_new and Zn_GW. Each run began with a rough one in PBEsol. The form and spin that it starts from were the lowest at this charge in HSE06, in a search of many sites, shapes and spins in our DFT code, in which this charge is stable for some Fermi levels. That leaves out states whose carrier spreads into the host's bands. Such a search misses a lower form in about 4% of cases. r²SCAN relaxed that start, and moved the light atom (N#1) by ±0.02 Å along three axes. The other force constants began as the perfect supercell's in r²SCAN, with guessed springs for new bonds. Those that a local mode needs were then calculated, by further moves along it, until at least 95% of it lay along calculated moves. That analysis is by our own code. To compare methods, the screened hybrid HSE06 and the GGAs PBEsol and RPBE were each set to relax the defect in that cell, and to move it there along the highest of those modes, up to three (only the highest of a degenerate set), allowing for a small change in their shape. All keep that one lattice. Each method's own would change its values. There is no dispersion term, spin–orbit coupling, temperature or zero-point expansion of the lattice.", "lab_check": "For modes of heavier atoms, r²SCAN passed a check against 45 measured lines in semiconductors, with none in an oxide. It found no mode for one. Its harmonic values of the rest were 2.0% off on average and 9% at worst, and its changes between defects in one host were 8% off, with the right sign in 269 of the 270 that were over 3%. HSE06 was about 2% off, and PBEsol and RPBE 3 to 4% too low. Over both H and heavier atoms, 45 isotope shifts were 4.6% off. Most of the measured lines were read in abstracts, reviews and tables, and no mode in a gap of the host's bands was among them.", "known_error": "In 95 defects in oxides, nitrides and other crystals with wide gaps, a cell of about twice this size changed local modes by 0.5% on average and 2.6% at most, but for one that relaxed otherwise. A 2×2×2 k-mesh changed those of about 120 defects by 0.2% on average and 3% at most. Harder PAW files at 950 eV changed 115 defects' modes by 0.5% on average and 7% at most. Moving every atom changed three defects' by at most 0.2%. A mode near a band's edge can count as local in one cell and not in another, and one can be missed if it's weakly localised, above all in a gap, or if it lies mostly on a displaced neighbour. Under 1,000 cm⁻¹ HSE06's values, which come from its forces, are now and then rough. ", "definitions": "A local mode here lies outside the perfect crystal's phonon bands (over 1% above their top, or in a gap and 2.5% clear of them), and has at least 30% of its kinetic energy on the light atoms and their neighbours. The defect's other atoms may have modes of their own, which are given apart, and only where they were calculated and lie over 2% above the bands. The point group is that of the atoms within about 3 Å of the defect, to 0.05 Å. Modes that it makes degenerate are given as one, at their mean, since the cell's shape and its k-points can split them, and can lower the point group too. Wavenumbers are harmonic unless they're called anharmonic, and are for each element's commonest isotope. Whether a mode shows in infrared absorption or Raman scattering isn't calculated. A light atom's force constants and own wavenumbers are with every other atom held, along its three principal axes, and aren't lines of a spectrum. Its quartiles are those of the wavenumbers among which its kinetic energy along that axis is shared once all atoms move. Inside the host's bands these are rough, since they rest mostly on the perfect crystal's force constants, and are no sharp lines. A small v is a vacancy.", "structure_in_r²SCAN": {"shape": "One N lies 0.53 Å from a 4-fold site of O, with 1 O at 1.37 Å and 2 Zn at 1.93 Å. Of the host's other atoms, these have drawn apart: Zn–O from 1.97 to 2.71 Å and Zn–O from 1.98 to 2.86 Å.", "point_group": "Cs", "atoms_Å": {"N#1": "0.000 0.000 0.000", "O#2": "0.002 1.020 0.918", "Zn#3": "0.008 -1.690 0.925", "Zn#4": "0.001 0.436 -1.879"}, "largest_force_left_eV/Å": 0.004}, "electrons_in_r²SCAN": {"net_spin_μB": 1, "moments_in_the_atoms'_spheres_μB": {"N#1": 0.55, "O#2": 0.16}, "least_gap_within_one_spin_at_the_k_point_eV": 1.25, "energies_of_other_net_spins_above_it_unrelaxed_eV": {"3 μB": 1.7}}, "top_of_the_host's_phonon_bands_in_r²SCAN": "584 cm⁻¹, from the force constants of a perfect cell of 140 sites. Those lack the long-range field of the longest longitudinal optical waves, which may lie higher, or in a gap. Without that field a gap among the optical bands can also close, and a mode in it then isn't listed.", "local_modes": [{"r²SCAN_wavenumber_cm⁻¹": 1102, "degeneracy": 1, "lies": "89% above the host's phonon bands", "motion": "It mainly stretches O#2–N#1.", "shares_of_its_kinetic_energy": {"N#1": 0.55, "O#2": 0.45}, "moves_for_a_longest_of_1": {"N#1": "0.00 -0.74 -0.67", "O#2": "0.00 0.63 0.55"}, "changes_of_bonds_with_those_moves": {"N#1–O#2": 1.84, "N#1–Zn#3": -0.34, "N#1–Zn#4": -0.5}, "direction_of_N#1's_move": "48° from the c axis", "isotopes_in_r²SCAN": [{"change": "¹⁵N in place of ¹⁴N at N#1", "wavenumber_cm⁻¹": 1082, "shift_cm⁻¹": -20.3}, {"change": "¹⁸O in place of ¹⁶O at O#2", "wavenumber_cm⁻¹": 1074, "shift_cm⁻¹": -27.5}], "by_method_cm⁻¹": {"r²SCAN": 1102, "HSE06": 1196, "PBEsol": 1106, "RPBE": 1095}, "methods'_range_as_%_of_their_mean": 9.0}, {"r²SCAN_wavenumber_cm⁻¹": 684, "degeneracy": 1, "lies": "17% above the host's phonon bands", "motion": "N#1 moves to and fro between Zn#3 and Zn#4, lengthening one distance as it shortens the other: an asymmetric stretch.", "shares_of_its_kinetic_energy": {"N#1": 0.91, "Zn#3": 0.04, "Zn#4": 0.03}, "moves_for_a_longest_of_1": {"N#1": "0.00 0.66 -0.75", "O#2": "0.00 -0.05 0.04", "Zn#3": "0.00 -0.08 0.05", "Zn#4": "0.00 -0.03 0.08"}, "changes_of_bonds_with_those_moves": {"N#1–Zn#3": 1.03, "N#1–Zn#4": -0.97}, "direction_of_N#1's_move": "41° from the c axis", "isotopes_in_r²SCAN": [{"change": "¹⁵N in place of ¹⁴N at N#1", "wavenumber_cm⁻¹": 664, "shift_cm⁻¹": -20.9}], "by_method_cm⁻¹": {"r²SCAN": 684, "HSE06": 691, "PBEsol": 679, "RPBE": 684}, "methods'_range_as_%_of_their_mean": 1.7}, {"r²SCAN_wavenumber_cm⁻¹": 334, "degeneracy": 1, "lies": "in the gap between the host's phonon bands, from 269 to 379 cm⁻¹", "shares_of_its_kinetic_energy": {"O#2": 0.34, "N#1": 0.23, "Zn#3": 0.14, "Zn#4": 0.12}, "moves_for_a_longest_of_1": {"N#1": "0.00 0.67 0.55", "O#2": "0.00 0.90 0.43", "Zn#3": "0.00 -0.31 0.07", "Zn#4": "0.00 -0.01 -0.29"}, "changes_of_bonds_with_those_moves": {"N#1–Zn#3": 0.63, "N#1–Zn#4": 0.67}, "direction_of_N#1's_move": "51° from the c axis", "isotopes_in_r²SCAN": [{"change": "¹⁵N in place of ¹⁴N at N#1", "wavenumber_cm⁻¹": 331, "shift_cm⁻¹": -2.7}, {"change": "¹⁸O in place of ¹⁶O at O#2", "wavenumber_cm⁻¹": 327, "shift_cm⁻¹": -6.9}], "by_method_cm⁻¹": {"r²SCAN": 334, "HSE06": 337, "PBEsol": 329, "RPBE": 330}, "methods'_range_as_%_of_their_mean": 2.6}], "light_atoms_in_r²SCAN": [{"atom": "N#1", "neighbours_Å": {"O#2": 1.372, "Zn#3": 1.927, "Zn#4": 1.929}, "principal_axes": [{"axis": "0.00 -0.73 -0.68", "force_constant_eV/Å²": 36.6, "own_wavenumber_cm⁻¹": 843, "quartiles_cm⁻¹": [330, 1100, 1100]}, {"axis": "0.00 -0.68 0.73", "force_constant_eV/Å²": 22.0, "own_wavenumber_cm⁻¹": 654, "quartiles_cm⁻¹": [680, 680, 680]}, {"axis": "1.00 0.00 0.00", "force_constant_eV/Å²": 2.74, "own_wavenumber_cm⁻¹": 231, "quartiles_cm⁻¹": [210, 220, 220]}]}], "bonds_by_method_Å": {"N#1–O#2": {"r²SCAN": 1.372, "HSE06": 1.352, "PBEsol": 1.363, "RPBE": 1.373}}, "host_crystal": {"primitive_cell_Å": ["3.2354 0.0000 0.0000", "-1.6177 2.8020 0.0000", "0.0000 0.0000 5.2115"], "supercell_matrices": {"72 sites": [[-1, -3, -1], [1, 3, -1], [3, 0, -1]]}}, "run_times": ["r²SCAN relaxation, force constants and local modes, in VASP, in the small cell (73 atoms): 7,262 s on 16 vCPUs (AMD EPYC).", "HSE06 relaxation and displacements, in VASP, in the small cell (73 atoms): 8,200 s on 32 vCPUs (AMD EPYC).", "PBEsol relaxation and displacements, in VASP, in the small cell (73 atoms): 1,399 s on 16 vCPUs (AMD EPYC).", "RPBE relaxation and displacements, in VASP, in the small cell (73 atoms): 2,045 s on 16 vCPUs (AMD EPYC).", "r²SCAN single point at another spin, in VASP, in the small cell (73 atoms): 192 s on 16 vCPUs (AMD EPYC)."]}